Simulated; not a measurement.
{"series": "Light impurities in HfB₂, at Hf vacancies", "what_changes": "the guest", "about": "These values are gathered from the members' own records, and the series may have further members that aren't given here. A pair of members is compared in the methods that have both. The methods disagree on it if two put it in opposite orders, each by more than any stated margin, and it's otherwise too close to tell if one is within that margin. Signs are counted likewise. A percentage is null where the mean size is within the margin. Agreement between methods doesn't show that they're right.", "quantities": [{"quantity": "the static solution energy from the guest's element, with the removed atom going to its own pure element, in eV", "methods_and_checks": ["Calculated in VASP, in an ideal crystal, at r²SCAN's structures, which began from learned potentials' searches. The other methods are single points. We found no sound measurement for this sort of guest and host, so these values are unchecked."], "members": [{"member": "H", "note": "The guest's element is taken as H₂ gas.", "r²SCAN": 5.16, "r²SCAN+rVV10": 5.31, "PBEsol": 5.31, "RPBE": 4.94}, {"member": "C", "note": "The guest's element is taken as diamond, which is not its standard state. That vacancy isn't a plain one: with the guest a host atom leaves its site.", "r²SCAN": 8.82, "r²SCAN+rVV10": 8.91, "PBEsol": 8.61, "RPBE": 8.29}, {"member": "N", "note": "The guest's element is taken as N₂ gas.", "r²SCAN": 7.34, "r²SCAN+rVV10": 7.39, "PBEsol": 7.44, "RPBE": 7.26}, {"member": "O", "note": "The guest's element is taken as O₂ gas.", "r²SCAN": 4.79, "r²SCAN+rVV10": 4.86, "PBEsol": 5.05, "RPBE": 4.82}, {"member": "F", "note": "The guest's element is taken as F₂ gas.", "r²SCAN": 4.74, "r²SCAN+rVV10": 4.8, "PBEsol": 5.17, "RPBE": 4.84}, {"member": "Cl", "note": "The guest's element is taken as Cl₂ gas.", "r²SCAN": 9.43, "r²SCAN+rVV10": 9.34, "PBEsol": 9.12, "RPBE": 9.2}], "agreement": {"margin": 0.03, "all methods": {"on_each_member's_sign": {"agree": 6, "disagree": 0}, "on_each_pair's_order": {"agree": 14, "disagree": 1}}, "r²SCAN+rVV10 against r²SCAN": {"on_each_member's_sign": {"agree": 6, "disagree": 0}, "on_each_pair's_order": {"agree": 15, "disagree": 0}, "mean_difference": 0.055, "mean_absolute_difference_as_percent_of_the_mean_size": 1.3, "mean_absolute_difference_in_changes_between_members_as_percent_of_their_mean_size": 3.5}, "PBEsol against r²SCAN": {"on_each_member's_sign": {"agree": 6, "disagree": 0}, "on_each_pair's_order": {"agree": 14, "disagree": 1}, "mean_difference": 0.07, "mean_absolute_difference_as_percent_of_the_mean_size": 3.6, "mean_absolute_difference_in_changes_between_members_as_percent_of_their_mean_size": 13.7}, "RPBE against r²SCAN": {"on_each_member's_sign": {"agree": 6, "disagree": 0}, "on_each_pair's_order": {"agree": 14, "disagree": 0, "too_close_to_tell": 1}, "mean_difference": -0.155, "mean_absolute_difference_as_percent_of_the_mean_size": 3.0, "mean_absolute_difference_in_changes_between_members_as_percent_of_their_mean_size": 10.8}}}, {"quantity": "the static binding energy of an interstitial guest to the vacancy, positive where they attract, in eV", "methods_and_checks": ["Calculated in VASP, in an ideal crystal, at r²SCAN's structures, which began from learned potentials' searches. The other methods are single points. We found no sound measurement for this sort of guest and host, so these values are unchecked."], "members": [{"member": "H", "r²SCAN": 1.24, "r²SCAN+rVV10": 1.25, "PBEsol": 1.28, "RPBE": 1.23}, {"member": "C", "note": "That vacancy isn't a plain one: with the guest a host atom leaves its site.", "r²SCAN": 1.14, "r²SCAN+rVV10": 1.31, "PBEsol": 1.79, "RPBE": 1.09}, {"member": "N", "r²SCAN": 1.02, "r²SCAN+rVV10": 1.09, "PBEsol": 1.17, "RPBE": 1.08}, {"member": "O", "r²SCAN": 1.74, "r²SCAN+rVV10": 1.78, "PBEsol": 1.91, "RPBE": 1.82}, {"member": "F", "r²SCAN": 3.02, "r²SCAN+rVV10": 3.07, "PBEsol": 3.24, "RPBE": 3.13}, {"member": "Cl", "r²SCAN": 7.57, "r²SCAN+rVV10": 7.73, "PBEsol": 7.85, "RPBE": 7.31}], "agreement": {"margin": 0.03, "all methods": {"on_each_member's_sign": {"agree": 6, "disagree": 0}, "on_each_pair's_order": {"agree": 13, "disagree": 1, "too_close_to_tell": 1}}, "r²SCAN+rVV10 against r²SCAN": {"on_each_member's_sign": {"agree": 6, "disagree": 0}, "on_each_pair's_order": {"agree": 14, "disagree": 1}, "mean_difference": 0.0833, "mean_absolute_difference_as_percent_of_the_mean_size": 3.2, "mean_absolute_difference_in_changes_between_members_as_percent_of_their_mean_size": 3.0}, "PBEsol against r²SCAN": {"on_each_member's_sign": {"agree": 6, "disagree": 0}, "on_each_pair's_order": {"agree": 14, "disagree": 1}, "mean_difference": 0.252, "mean_absolute_difference_as_percent_of_the_mean_size": 9.6, "mean_absolute_difference_in_changes_between_members_as_percent_of_their_mean_size": 9.0}, "RPBE against r²SCAN": {"on_each_member's_sign": {"agree": 6, "disagree": 0}, "on_each_pair's_order": {"agree": 14, "disagree": 0, "too_close_to_tell": 1}, "mean_difference": -0.0117, "mean_absolute_difference_as_percent_of_the_mean_size": 3.6, "mean_absolute_difference_in_changes_between_members_as_percent_of_their_mean_size": 5.9}}}]}